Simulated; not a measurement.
{"title": "Br dissolved in θ-TaN, between its sites and at its vacancies", "series": ["Br in conducting nitrides, at vacancies", "Br in conducting nitrides, between the sites", "Light impurities in θ-TaN, at N vacancies", "Light impurities in θ-TaN, at Ta vacancies", "Light impurities in θ-TaN, between the sites"], "method": "Plane-wave PAW DFT in VASP 6.6.1, in a neutral periodic cell of the ideal crystal, of fixed size, with no spin–orbit coupling. The supercells have no spin, though PBEsol tested the guest's main structures for a moment. The learned potentials PET-OMat-S 1.0 and PET-MAD-S 1.6 proposed structures and shaped the optimiser's steps, and give none of the values. r²SCAN relaxed them with quicker settings: a coarse 2×2×2 k-mesh, a smearing of 0.2 eV, a cutoff of 400 eV, and softer PAW datasets, some with fewer semicore shells. Those also gave the guest's force constants, by central differences with the host held still. Its final energies are single points at 500 eV, with the recommended or harder datasets, on a 5×5×5 mesh in the coarse mesh's density (Harris's energy), extrapolated from a smearing of 0.1 eV to none. For those each structure was given any symmetry that it had within 0.1 Å, and stretched to those datasets' lattice, which was relaxed at 800 eV. r²SCAN+rVV10, PBEsol and RPBE gave single points at those structures on the coarse mesh, stretched to each one's own lattice (for r²SCAN+rVV10 only to first order, by the pressure), and take r²SCAN's correction for the mesh and its force constants. Each relaxed its own gases and elements.", "search": "Each potential relaxed the guest from starts all over the crystal and within 2.8 Å of each vacancy, and shook the lowest forms. Forms with a neighbour of another element in the vacancy, and the guest at that neighbour's site, were also sought. r²SCAN screened the unlike low ones by single points, and relaxed the likeliest. A lower form can be missed, and the guest meets no other defect or guest. Twenty random cases were searched again, harder and from another seed but with the same potentials. They gave no lower interstitial, and one trap that was 0.04 eV lower. ", "definitions": "A solution energy is that of putting one guest atom in the crystal, in the lowest form found, and is positive where that costs energy. It's static unless it has the zero-point energies, of the guest and the gas alone. At a vacancy the guest may take the empty site or lie beside it, and the removed atom joins its own pure element (N₂ gas; body-centred cubic Ta), so those energies are lower in a crystal that is poor in that element, and the sites are not for one equilibrium. A binding energy is that gained when an interstitial guest meets a vacancy that is already there. A solubility is the guests per host atom in equilibrium with 1 bar of each named gas, for an ideal gas and guests that don't meet. Above about −2 it only says how far the guest's activity must fall for the solution to be dilute, and any compound that the guest forms with the host would cap it. Values at a temperature count the guest's own harmonic vibrations and its equivalent places, but not the host's vibrations, expansion, melting or changes of phase, which can be worth a decade or two. A relaxation volume is the defect's swelling of the crystal at a fixed shape: the rise in the cell's pressure times its volume, over the bulk modulus for an even scaling of the perfect crystal. A free crystal's can differ much where the crystal is anisotropic or its atoms shift under pressure, and a small one even in sign. The strain energy is roughly what the even swelling would release, and hasn't been taken off.", "known_errors": "We found no sound measurement for this sort of guest and host, so these values are unchecked. In tests, a still finer mesh moved solution and binding energies by up to 0.07 eV (6%) in eight cases, harder datasets at 600 eV by up to 0.04 eV (1%) in six, and a self-consistent density moved five solution energies by up to 0.03 eV (1%). Seventeen metals' vacancies were within 3% of a second program's. The fine mesh's own correction can be 0.6 eV (20 to 60%), so the other methods, which borrow it, aren't wholly independent. The cell's size wasn't tested. Relaxation volumes come from the coarse mesh, and were up to 12% off for five interstitials, and probably about 20% for copper's vacancy, though one doubtful test gave 50%.", "doubts": ["Some of these results are doubtful; see the notes after them."], "host": {"name": "θ-TaN", "structure": "WC type", "space_group": "P-6m2 (187)", "r²SCAN lattice constants, Å": [2.94, 2.94, 2.888], "r²SCAN bulk modulus, under a uniform stretch with no relaxation, GPa": 361, "supercell": "128 sites, about 12 Å or more from their images", "formation energy, eV per atom": {"r²SCAN": -1.31, "r²SCAN+rVV10": -1.39, "PBEsol": -1.33, "RPBE": -0.95}, "r²SCAN mean Bader charges, e": {"Ta": 1.62, "N": -1.62}}, "forms": {"as an interstitial": {"solution energy, eV": {"from Br₂ gas": {"static": {"r²SCAN": 11.79, "r²SCAN+rVV10": 11.69, "PBEsol": 11.36, "RPBE": 11.56}, "with zero-point energies": {"r²SCAN": 11.84, "r²SCAN+rVV10": 11.74, "PBEsol": 11.41, "RPBE": 11.61}}, "from HBr, leaving H₂": {"static": {"r²SCAN": 12.33, "r²SCAN+rVV10": 12.23, "PBEsol": 11.89, "RPBE": 12.04}, "with zero-point energies": {"r²SCAN": 12.36, "r²SCAN+rVV10": 12.26, "PBEsol": 11.92, "RPBE": 12.07}}}, "agreement": "r²SCAN, r²SCAN+rVV10, PBEsol and RPBE put the static solution energy from Br₂ gas from 11.36 to 11.79 eV, a spread of 4% of r²SCAN's value.", "log₁₀ of the solubility in this form": {"under Br₂": {"100 °C": {"r²SCAN": -164.7, "r²SCAN+rVV10": -163.4, "PBEsol": -158.9, "RPBE": -161.7}, "400 °C": {"r²SCAN": -93.5, "r²SCAN+rVV10": -92.8, "PBEsol": -90.3, "RPBE": -91.9}, "800 °C": {"r²SCAN": -60.5, "r²SCAN+rVV10": -60.0, "PBEsol": -58.5, "RPBE": -59.4}}, "under HBr and H₂": {"100 °C": {"r²SCAN": -172.4, "r²SCAN+rVV10": -171.0, "PBEsol": -166.5, "RPBE": -168.6}, "400 °C": {"r²SCAN": -98.0, "r²SCAN+rVV10": -97.2, "PBEsol": -94.7, "RPBE": -95.9}, "800 °C": {"r²SCAN": -63.4, "r²SCAN+rVV10": -62.9, "PBEsol": -61.4, "RPBE": -62.1}}}, "r²SCAN's lowest form": {"form": "The guest is on a site of N, 0.1 Å from its centre. An atom of N (2.3 Å from the guest) lies off the sites, or shares one.", "guest's nearest atoms' distances, Å": {"N": [2.31, 2.88, 2.9, 2.9, 2.99, 2.99], "Ta": [2.32, 2.38, 2.39, 2.39, 2.5, 2.5]}, "guest's Bader charge, e": -0.75, "guest's Bader volume, Å³": 14.5, "quanta of the guest's vibrations, meV": [37, 42, 43], "relaxation volume, Å³": 24.4, "strain energy of the fixed cell, eV": 0.48, "atoms around the guest (x y z from it, Å)": "N 0.00 1.74 -1.53; Ta 0.00 -1.77 1.50; Ta 0.00 -1.74 -1.62; Ta -1.59 1.01 1.48; Ta 1.59 1.01 1.48; Ta -1.70 0.95 -1.58; Ta 1.70 0.95 -1.58; N 0.00 0.08 2.88; N -1.47 -2.50 -0.06; N 1.47 -2.50 -0.06; N -2.99 0.09 -0.04; N 2.99 0.09 -0.04; N 0.00 -0.06 -3.09; N 1.59 2.69 0.05; N -1.59 2.69 0.05"}}, "at the N vacancy": {"lone vacancy's formation energy, eV": {"r²SCAN": 5.13, "r²SCAN+rVV10": 5.33, "PBEsol": 5.05, "RPBE": 4.19}, "solution energy, with the making of the vacancy, eV": {"from Br₂ gas": {"static": {"r²SCAN": 8.37, "r²SCAN+rVV10": 8.35, "PBEsol": 7.9, "RPBE": 7.94}, "with zero-point energies": {"r²SCAN": 8.43, "r²SCAN+rVV10": 8.4, "PBEsol": 7.95, "RPBE": 7.99}}, "from HBr, leaving H₂": {"static": {"r²SCAN": 8.92, "r²SCAN+rVV10": 8.88, "PBEsol": 8.43, "RPBE": 8.42}, "with zero-point energies": {"r²SCAN": 8.95, "r²SCAN+rVV10": 8.91, "PBEsol": 8.47, "RPBE": 8.45}}}, "binding energy, eV": {"static": {"r²SCAN": 8.54, "r²SCAN+rVV10": 8.68, "PBEsol": 8.5, "RPBE": 7.81}, "with zero-point energies": {"r²SCAN": 8.54, "r²SCAN+rVV10": 8.68, "PBEsol": 8.5, "RPBE": 7.81}}, "agreement": "r²SCAN, r²SCAN+rVV10, PBEsol and RPBE put the static binding energy from 7.81 to 8.68 eV, a spread of 10% of r²SCAN's value.", "log₁₀ of the vacancies per host atom that would trap half of the guests": {"100 °C": {"r²SCAN": -114.8, "r²SCAN+rVV10": -116.7, "PBEsol": -114.3, "RPBE": -105.0}, "400 °C": {"r²SCAN": -63.4, "r²SCAN+rVV10": -64.5, "PBEsol": -63.2, "RPBE": -58.0}, "800 °C": {"r²SCAN": -39.6, "r²SCAN+rVV10": -40.3, "PBEsol": -39.4, "RPBE": -36.2}}, "in r²SCAN": {"form": "The guest is on a site of N, 0.0 Å from its centre.", "guest's nearest atoms' distances, Å": {"Ta": [2.39, 2.39, 2.39, 2.39, 2.39, 2.39], "N": [2.93, 2.93, 2.96, 2.96, 2.96, 2.96, 2.96, 2.96]}, "guest's Bader charge, e": -0.86, "guest's Bader volume, Å³": 14.7, "quanta of the guest's vibrations, meV": [40, 40, 43], "relaxation volume, Å³": 13.5, "strain energy of the fixed cell, eV": 0.15, "atoms around the guest (x y z from it, Å)": "Ta 1.58 0.91 1.53; Ta 1.58 0.91 -1.53; Ta -1.58 0.91 1.53; Ta -1.58 0.91 -1.53; Ta 0.00 -1.83 1.53; Ta 0.00 -1.83 -1.53; N 0.00 0.00 -2.93; N 0.00 0.00 2.93; N 1.46 -2.58 0.00; N -1.50 2.56 0.00; N -1.46 -2.58 0.00; N -2.96 0.02 0.00; N 1.50 2.56 0.00; N 2.96 0.02 0.00"}}, "at the Ta vacancy": {"lone vacancy's formation energy, eV": {"r²SCAN": 3.66, "r²SCAN+rVV10": 3.87, "PBEsol": 3.71, "RPBE": 3.04}, "solution energy, with the making of the vacancy, eV": {"from Br₂ gas": {"static": {"r²SCAN": 8.16, "r²SCAN+rVV10": 8.03, "PBEsol": 7.36, "RPBE": 7.68}, "with zero-point energies": {"r²SCAN": 8.19, "r²SCAN+rVV10": 8.05, "PBEsol": 7.39, "RPBE": 7.71}}, "from HBr, leaving H₂": {"static": {"r²SCAN": 8.7, "r²SCAN+rVV10": 8.56, "PBEsol": 7.89, "RPBE": 8.15}, "with zero-point energies": {"r²SCAN": 8.71, "r²SCAN+rVV10": 8.57, "PBEsol": 7.9, "RPBE": 8.17}}}, "binding energy, eV": {"static": {"r²SCAN": 7.28, "r²SCAN+rVV10": 7.54, "PBEsol": 7.71, "RPBE": 6.92}, "with zero-point energies": {"r²SCAN": 7.31, "r²SCAN+rVV10": 7.56, "PBEsol": 7.73, "RPBE": 6.95}}, "agreement": "r²SCAN, r²SCAN+rVV10, PBEsol and RPBE put the static binding energy from 6.92 to 7.71 eV, a spread of 11% of r²SCAN's value.", "log₁₀ of the vacancies per host atom that would trap half of the guests": {"100 °C": {"r²SCAN": -98.9, "r²SCAN+rVV10": -102.3, "PBEsol": -104.6, "RPBE": -94.0}, "400 °C": {"r²SCAN": -55.0, "r²SCAN+rVV10": -56.9, "PBEsol": -58.2, "RPBE": -52.3}, "800 °C": {"r²SCAN": -34.7, "r²SCAN+rVV10": -35.8, "PBEsol": -36.6, "RPBE": -33.0}}, "in r²SCAN": {"form": "The guest is on a site of Ta, 0.23 Å from its centre.", "guest's nearest atoms' distances, Å": {"N": [2.37, 2.37, 2.37, 2.57, 2.57, 2.57], "Ta": [2.59, 2.95, 2.95, 2.95, 2.95, 2.95, 2.95]}, "guest's Bader charge, e": -0.24, "guest's Bader volume, Å³": 16.3, "quanta of the guest's vibrations, meV": [23, 23, 30], "relaxation volume, Å³": 5.8, "strain energy of the fixed cell, eV": 0.03, "atoms around the guest (x y z from it, Å)": "N -1.70 -0.98 -1.34; N 1.70 -0.98 -1.34; N 0.00 1.96 -1.34; N -1.58 -0.91 1.81; N 1.58 -0.91 1.81; N 0.00 1.83 1.81; Ta 0.00 0.00 -2.59; Ta 1.50 -2.53 0.24; Ta -1.44 2.57 0.24; Ta -1.50 -2.53 0.24; Ta -2.94 -0.03 0.24; Ta 1.44 2.57 0.24; Ta 2.94 -0.03 0.24; Ta 0.00 0.00 3.08"}}}, "notes_on_the_results": {"doubts": ["The fixed cell holds 0.48 eV of strain with the lowest interstitial, and in a larger one its energy would probably be lower by half of that or more."]}, "run_times": ["a perfect crystal, relaxed in r²SCAN in VASP, 3 runs (1 to 2 atoms): 60 to 240 s each on 32 vCPUs (AMD EPYC, Intel Xeon).", "a perfect crystal, relaxed in PBEsol in VASP, 2 runs (1 to 2 atoms): 65 to 66 s each on 32 vCPUs (AMD EPYC, Intel Xeon).", "a perfect crystal, relaxed in RPBE in VASP, 2 runs (1 to 2 atoms): 53 to 106 s each on 32 vCPUs (AMD EPYC).", "a perfect crystal, relaxed in r²SCAN+rVV10 in VASP, 2 runs (1 to 2 atoms): 73 to 127 s each on 32 vCPUs (AMD EPYC).", "a reference gas, relaxed in r²SCAN in VASP, with its vibrations, 4 runs (2 atoms): 171 to 351 s each on 16 vCPUs (AMD EPYC).", "a reference gas, relaxed in PBEsol in VASP, with its vibrations, 4 runs (2 atoms): 78 to 195 s each on 16 vCPUs (AMD EPYC).", "a reference gas, relaxed in RPBE in VASP, with its vibrations, 4 runs (2 atoms): 80 to 185 s each on 16 vCPUs (AMD EPYC).", "a reference gas, relaxed in r²SCAN+rVV10 in VASP, with its vibrations, 4 runs (2 atoms): 389 to 1,448 s each on 16 vCPUs (AMD EPYC).", "single points in r²SCAN and r²SCAN+rVV10 in VASP, with Bader charges by critic2, and r²SCAN's levels on the fine mesh, 12 runs (127 to 129 atoms): 1,807 to 10,788 s each on 32 vCPUs (AMD EPYC, Intel Xeon).", "a PBEsol single point in VASP, on the coarse mesh, 12 runs (127 to 129 atoms): 561 to 991 s each on 16 vCPUs (AMD EPYC, Intel Xeon).", "a RPBE single point in VASP, on the coarse mesh, 12 runs (127 to 129 atoms): 676 to 1,406 s each on 16 vCPUs (AMD EPYC, Intel Xeon).", "a search for forms and paths with the learned potential PET-OMat-S 1.0, which only proposes structures (129 atoms): 3,092 s on 8 vCPUs (AMD EPYC).", "a search for forms and paths with the learned potential PET-MAD-S 1.6, which only proposes structures (129 atoms): 4,810 s on 8 vCPUs (AMD EPYC).", "the choice of the next runs, with any further paths from the learned potential PET-OMat-S 1.0, 27 runs: 2 to 119 s each on 4 vCPUs (AMD EPYC, Intel Xeon).", "a r²SCAN single point in VASP, to screen a proposed structure, 120 runs (127 to 129 atoms): 430 to 3,370 s each on 16 vCPUs (AMD EPYC, Intel Xeon).", "a r²SCAN relaxation in VASP, with the guest's force constants, 7 runs (128 to 129 atoms): 1,563 to 4,485 s each on 32 vCPUs (AMD EPYC, Intel Xeon).", "a r²SCAN search for a saddle in VASP, with the guest's force constants and a descent to its ends, 12 runs (129 atoms): 1,708 to 9,230 s each on 32 vCPUs (AMD EPYC, Intel Xeon).", "a r²SCAN search for a saddle in VASP, from an elastic band, with the guest's force constants and a descent to its ends, 5 runs (129 atoms): 5,010 to 18,744 s each on 32 vCPUs (AMD EPYC, Intel Xeon).", "PBEsol single points in VASP, with and without spin, 4 runs (128 to 129 atoms): 1,655 to 2,706 s each on 16 vCPUs (AMD EPYC, Intel Xeon).", "a search for single sites' forms with the learned potential PET-MAD-S 1.6, which only proposes structures, 2 runs (127 atoms): 613 to 728 s each on 4 vCPUs (AMD EPYC).", "a search for single sites' forms with the learned potential PET-OMat-S 1.0, which only proposes structures, 2 runs (127 atoms): 407 to 592 s each on 4 vCPUs (AMD EPYC).", "a r²SCAN relaxation in VASP, 2 runs (127 atoms): 755 to 1,007 s each on 32 vCPUs (AMD EPYC, Intel Xeon).", "a search for the guest's forms at a vacancy with the learned potential PET-OMat-S 1.0, which only proposes structures, 4 runs (128 atoms): 132 to 215 s each on 8 vCPUs (AMD EPYC).", "a search for the guest's forms at a vacancy with the learned potential PET-MAD-S 1.6, which only proposes structures, 2 runs (128 atoms): 229 to 287 s each on 8 vCPUs (AMD EPYC)."]}